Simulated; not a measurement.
{"formula": "FrNaPo", "space_group": "P4/nmm", "property": "band gap", "method": {"name": "HSE06, without phonons or spin–orbit coupling, but for the values that name the coupling", "program": "dft", "known_error": "We have no test against measurement on compounds of Po or At, and in our tests on 56 of Tl, Pb or Bi, HSE06 without spin–orbit coupling missed the measured gap by 0.5 eV on average, and was usually too wide."}, "notes": ["The change that spin–orbit coupling makes to the gap is from HSE06 made self-consistent with it.", "The gap with the coupling is the one to compare with measurement.", "In our tests on 16 gaps under 4 eV, HSE06 with the coupling was 0.2 eV narrower than measured on average, and it can be 1 eV narrower in an ionic crystal.", "The remaining notes are on the crystal's structure and ground state.", "Nearly all the compounds of Fr and Po from which the hull is built are copies of like elements' compounds, so a missing competing phase is likelier than usual."], "values": {"band_gap_eV": 1.75, "gap_type": "indirect", "valence_top_at": "Z", "conduction_bottom_at": "Γ", "least_direct_gap_eV": 1.86, "least_direct_gap_at": "Γ", "band_gap_with_spin_orbit_eV": 0.97, "least_direct_gap_with_spin_orbit_eV": 1.12}, "structure": {"origin_choice": 2, "cell": {"a": 5.43, "c": 8.806}, "sites": [["Fr", "2c", 0.25, 0.25, 0.3458], ["Na", "2a", 0.75, 0.25, 0], ["Po", "2c", 0.25, 0.25, 0.8022]], "relaxed_in": "r²SCAN+rVV10", "starting_structure": "a guess, made by putting other elements into another crystal's structure, with its cell estimated from like compounds, by learned potentials and a fit to DFT's volumes"}, "ground_state": {"method": "r²SCAN+rVV10", "program": "dft", "energy_above_hull_meV_per_atom": 0, "band_gap_eV": 1.55, "band_gap_with_spin_orbit_eV": 0.86, "magnetic_order": "none"}, "run_times": {"this_property": ["HSE06 single point with band energies (6 atoms, 75 k-points, bands at 4 k-points): 19 s on 32 vCPUs (Intel Xeon).", "HSE06 single point (6 atoms, 18 k-points): 14 s on 16 vCPUs (Intel Xeon).", "HSE06+SOC single point (6 atoms, 18 k-points): 1.8 min on 32 vCPUs (Intel Xeon).", "Together these used 71 vCPU-minutes."]}}